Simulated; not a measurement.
{"formula": "Fr2LiAsO4", "space_group": "Cmc2_1", "property": "Bader charges", "method": {"name": "r²SCAN, with Bader's analysis of the density", "program": "our DFT code", "known_error": "In our tests on over 100 crystals, our DFT code's and VASP's mean charges of an element differed by 0.01 e in the median, and by about 0.3 e at most, in perchlorates, where our DFT code's match a calculation with all the electrons."}, "notes": ["A Bader charge is not an oxidation state: in a salt it's usually smaller, and in an alloy it also counts how the atoms share the space.", "Our own script averages the atoms' charges, and gives any maximum of the density on a bond between two like atoms of a non-metal or metalloid to those atoms.", "The values leave out spin–orbit coupling.", "The remaining notes are on the crystal's structure and ground state.", "Nearly all the compounds of Fr from which the hull is built are copies of like elements' compounds, so a missing competing phase is likelier than usual.", "The gap in r²SCAN is typically 20 to 30% too narrow, by our tests."], "values": {"mean_charges_e": {"Fr": 0.88, "Li": 0.9, "As": 2.75, "O": -1.35}, "mean_basin_volumes_Å3": {"Fr": 38.1, "Li": 3.2, "As": 7.9, "O": 17.9}}, "structure": {"cell": {"a": 6.059, "b": 12.599, "c": 8.321}, "sites": [["Fr", "4a", 0, 0.071, 0], ["Fr", "4a", 0, 0.396, 0.1445], ["Li", "4a", 0, 0.2082, 0.4149], ["As", "4a", 0, 0.2975, 0.7008], ["O", "4a", 0, 0.1659, 0.6522], ["O", "4a", 0, 0.3591, 0.5188], ["O", "8b", 0.2297, 0.3303, 0.806]], "relaxed_in": "r²SCAN", "starting_structure": "a guess, made by putting other elements into another crystal's structure, with its cell estimated from like compounds, by learned potentials and a fit to DFT's volumes"}, "ground_state": {"method": "r²SCAN", "program": "our DFT code", "energy_above_hull_meV_per_atom": 0, "magnetic_order": "none"}, "run_times": {"this_property": ["Our DFT code, r²SCAN single point with Bader charges (16 atoms, 144 k-points): 95 s on 4 vCPUs (Intel Xeon)."]}}